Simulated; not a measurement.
{"material": "P4/nmm CuMnAs(001) on Cmce Bi₂TeO₆(010)", "family": "metals on semiconductors and insulators", "design": {"substrate": "Bi2TeO6", "film": "CuMnAs", "fit": 1}, "method": "One abrupt interface between two stoichiometric slabs in vacuum, at 0 K, with the film strained to the substrate. Indices are on the axes of each space group's standard setting. Each crystal was relaxed beforehand in r²SCAN+rVV10 in VASP. The learned potential PET-MAD ranked its faces and endings, and with D3 chose the arrangement, and but for magnetic metals and some other magnets set the film's thinning and inner displacements and each slab's far face, which DFT holds as they are. r²SCAN+rVV10 in our DFT code (PAW, 480 eV, dipole correction) relaxed up to 6 Å on each side of the interface, and the same atoms of each slab alone, for up to three pairs of endings. The values are those of the pair with the highest work of separation less the cost of its two cuts, which is the potential's less what the bare slabs gain in DFT. Band edges are those of the unstrained bulk crystals in HSE06, plus any spin–orbit shift from r²SCAN in VASP, lined up by the atoms' potentials in each slab's middle, and followed to the interface along any field there.", "check_against_measurements": {"summary": "The barriers were compared with published measurements on 249 pairs, whatever face was measured and with a pair's two barriers related by its measured gap, and were 0.45 eV off for electrons and 0.53 for holes (root mean square), with the largest misses on wide gaps. Their differences between two substrates under one metal beat predicting none, though for electrons only narrowly without the gaps of over 5 eV, but those between two metals on one substrate didn't: they were 0.44 eV off against 0.38, though 70% of those measured at 0.2 eV or more had the right sign. The works were compared with those of 62 pairs, mostly from liquid drops on ceramics or glass and then raised by 28% (the median by which the solid metals' calculated surface energies exceed their liquids' measured surface tensions), and were 0.76 J/m² too high on average, most of all on nitrides, SiC and diamond, and their differences were worse than predicting none (1.04 against 0.54 J/m²). The dipole is unchecked. Where two metals' barriers were calculated to differ by 0.65 eV or more, the measured difference was typically a third of that, so a ranking of metals is the calculation's, and may not hold in real contacts. The 25 electron barriers that were calculated at 0.6 eV or less, with 1.5 eV or more for holes, were 0.5 eV too low on average. About a fifth of the library was added after this comparison: most of its magnets, ordered alloys and semimetals, every crystal of over 24 atoms, and those with Pr, Nd or a noble gas. Eleven electron barriers with those metals, seven of them Cr's, were then 0.77 eV off, or 0.43 without Cr on BN, which was 2.2 eV too low. Three more were stopped unfinished.", "properties": {"electron barrier": {"bar": "missed, with an error in a change of substrate of 0.63 eV, against a bar of 0.40 and 1.31 for predicting no change", "least_change_taken_as_resolved": "0.65 eV"}, "hole barrier": {"bar": "missed, with an error in a change of substrate of 0.80 eV, against a bar of 0.40 and 1.71 for predicting no change", "least_change_taken_as_resolved": "0.8 eV"}}, "failed": {"a barrier's change between two metals on one substrate": "an error of 0.44 eV, against a bar of 0.40 and 0.38 for predicting no change", "work of separation": "an error in a change of 1.04 J/m², against a bar of 0.45 and 0.54 for predicting no change"}}, "known_limit": "Against measurements of liquid metals on crystals with a gap, this method's works of separation did worse than predicting no change. They are those of ideal, clean faces, and can be many times the measured ones, above all on diamond, SiC and nitrides. Our DFT code often warns that a k-mesh, which is shifted off Γ, lacks the crystal's symmetry. For 107 bulk crystals with that warning, the HSE06 gaps were within 0.1 eV of VASP's. Its effect on the slabs is untested.", "warnings": ["r²SCAN often makes a magnetic metal's moments too large, as it may CuMnAs's.", "Nothing tests how far the two crystals would react in time, or whether this interface could be grown. Other faces, endings or oxygen contents can give very different values."], "caution": "Some of these results are doubtful; see the notes after them.", "substrate": {"formula": "Bi2TeO6", "space_group": "Cmce", "lattice_lengths_A": [5.362, 16.491, 5.373], "face": "(010)", "cells_in_the_ending": 1, "outer_planes_before_relaxing": "O₂, Bi₂ at 1.3 Å, O₂ at 2.3 Å (the cut goes through a plane of O₄, and leaves it partly filled, with O₂)", "on_the_relaxed_bare_face": "each element's outermost atom lies at a depth of 0.0 Å for O, 1.0 Å for Bi and 4.1 Å for Te", "hse06_gap_eV": 2.97, "r2scan_rvv10_gap_without_spin_orbit_coupling_eV": 2.15, "spin_orbit_coupling_included": true, "bare_ionisation_energy_eV": 8.22, "bare_electron_affinity_eV": 5.25}, "film": {"formula": "CuMnAs", "space_group": "P4/nmm", "lattice_lengths_A": [3.777, 3.777, 6.269], "face": "(001)", "cells_in_the_ending": 1, "outer_planes_before_relaxing": "Cu₂, As at 1.7 Å, Mn at 2.1 Å", "on_the_relaxed_bare_face": "each element's outermost atom lies at a depth of 0.0 Å for Cu, 1.5 Å for As and 1.9 Å for Mn", "space_group_note": "The group is that without the spins. The cell was relaxed in a magnetic order of lower symmetry.", "note": "The lattice lengths are the unstrained crystal's, and the bare levels the strained film's.", "bare_work_function_eV": 4.66}, "fit": "2 cells of CuMnAs(001) on 1 of Bi₂TeO₆(010), with [1-10] along [100], in 28.8 Å² and 78 atoms; the film is strained by +0.6% and +0.4% in the plane and −0.5% along its normal", "values": {"electron_barrier_eV": 0.46, "hole_barrier_eV": 2.51, "work_of_separation_J_per_m2": 1.95, "shortest_distance_across_A": 2.0, "interface_dipole_eV": -1.05}, "standard_errors": {}, "definitions": {"electron_barrier_eV": "The substrate's conduction edge less the Fermi level.", "hole_barrier_eV": "The Fermi level less the substrate's valence edge.", "work_of_separation_J_per_m2": "The energy to part the interface into two relaxed slabs, with the film still strained.", "shortest_distance_across_A": "The shortest distance between an atom of the substrate and one of the film.", "interface_dipole_eV": "How far joining raises the film's levels against the substrate's, from where a common vacuum level puts them."}, "search": ["the learned potential PET-MAD, with D3's dispersion, relaxed 32 placings of 2 pairs of endings, and has a work of separation of 1.95 J/m² for this one", "Bi₂TeO₆ ends, before relaxing and in one cell of its face, in O₂, Bi₂ at 1.3 Å, O₂ at 2.3 Å (the cut goes through a plane of O₄, and leaves it partly filled, with O₂)", "CuMnAs ends, before relaxing and in one cell of its face, in Cu₂, As at 1.7 Å, Mn at 2.1 Å", "the potential has no spin, and was given Ti in place of Mn", "in the search, magnetic CuMnAs kept its bulk's structure throughout"], "other_endings": ["in the same DFT with CuMnAs ending in As, Mn at 0.5 Å, Mn at 2.5 Å, As at 3.0 Å, which ranks 0.77 J/m² behind: electron barrier 1.97 eV, hole barrier 0.99 eV, dipole −1.89 eV and work of separation 1.24 J/m², with a bare work function of 5.34 eV for CuMnAs and Mn–O nearest across (its joined cell's furthest atom, of O, moved 2.36 Å; less sure, for a rearranged joined cell)"], "bonding": "shortest distance across 2.00 Å (Cu–O, the film's atom first); contacts within 1.17 times their covalent radii and 0.7 Å of both atoms' shortest: Cu–O 13.9 per nm² at 2.00–2.06 Å", "magnetism": ["bulk CuMnAs is antiferromagnetic, with 4.0 µB on Mn, which came lowest from 8 collinear starts in VASP's r²SCAN before it was relaxed, by 18 meV for each magnetic atom; longer and non-collinear orders weren't tried, and the real crystal's may differ", "in our DFT code's spheres, which differ from VASP's, its magnetic atoms nearest the interface have 3.9 µB on Mn, against 3.9 µB on Mn at the bare face; inside the slab they have 3.9 to 4.0 µB on Mn", "CuMnAs's cells are counted as magnetic ones, and its slab's moments needn't cancel", "with spins started as in the bulk, the joined cell has 0.2 µB, and its parts 0.5"], "moments_of_the_structures_atoms_bohr_magnetons": [-0.0, -0.0, 0.0, 0.0, 0.0, 0.0, 0.0, 0.0, 0.0, 0.0, 0.0, 0.0, 0.0, 0.0, 0.0, 0.0, -0.0, -0.0, -0.0, -0.0, 0.0, 0.0, 0.0, -0.0, -0.0, -0.0, -0.0, -0.0, 0.0, -0.0, -0.0, -0.0, -0.0, -0.0, -0.0, -0.0, -0.0, -0.0, -0.0, -0.0, -0.0, -0.0, -0.0, -0.0, -0.0, -0.0, -0.0, -0.0, -0.0, 0.01, 0.0, 0.0, 0.0, 0.01, -0.09, 3.99, -3.89, 0.03, 0.01, 0.01, 0.02, 3.89, -3.89, -0.0, -0.01, -0.01, -0.09, 3.99, -3.9, 0.04, 0.01, 0.01, 0.01, 4.0, -3.94, 0.01, -0.02, -0.02], "structure": {"cell_A": [[5.362, 0.0, 0.0], [0.0, 5.373, 0.0], [0.0, 0.0, 50.4]], "symbols": "O O Bi Bi O O O O Te Te O O O O Bi Bi O O O O Bi Bi O O O O Te Te O O O O Bi Bi O O O O Bi Bi O O O O Te Te O O O O Bi Bi O O As Mn Mn As Cu Cu As Mn Mn As Cu Cu As Mn Mn As Cu Cu As Mn Mn As Cu Cu", "substrate_atoms": 54, "positions_from_the_learned_potential_A": [[3.95, 1.72, 6.58], [1.27, 0.97, 6.59], [2.91, 0.31, 7.64], [0.22, 2.38, 7.64], [2.53, 2.12, 8.91], [5.21, 0.56, 8.91], [4.23, 3.77, 10.23], [1.54, 4.29, 10.23], [2.64, 2.68, 10.72], [5.32, 0.0, 10.72], [1.06, 1.59, 11.18], [3.74, 1.1, 11.18], [2.68, 3.08, 12.56], [5.36, 4.98, 12.56], [2.68, 5.32, 13.57], [5.36, 2.74, 13.57], [1.34, 4.03, 14.84], [4.02, 4.03, 14.84], [1.34, 1.34, 14.88], [4.02, 1.34, 14.88], [0.0, 0.05, 16.14], [2.68, 2.63, 16.14], [5.36, 2.29, 17.16], [2.68, 0.39, 17.16], [1.34, 4.03, 18.54], [4.02, 4.03, 18.54], [5.36, 2.69, 18.98], [2.68, 0.0, 18.98], [4.02, 1.34, 19.42], [1.34, 1.34, 19.42], [5.36, 3.08, 20.8], [2.68, 4.98, 20.8], [5.36, 5.32, 21.81], [2.68, 2.74, 21.81], [4.02, 4.03, 23.08], [1.34, 4.03, 23.08], [4.02, 1.34, 23.12], [1.34, 1.34, 23.12], [2.68, 0.05, 24.39], [0.0, 2.63, 24.39], [2.68, 2.29, 25.4], [5.36, 0.39, 25.4], [4.42, 3.7, 26.97], [1.75, 4.37, 26.98], [2.74, 2.68, 27.26], [0.06, 0.01, 27.26], [1.13, 1.64, 27.83], [3.81, 1.06, 27.83], [2.93, 3.23, 29.23], [0.25, 4.84, 29.23], [2.42, 5.13, 30.14], [5.1, 2.93, 30.18], [1.22, 4.0, 31.51], [3.87, 4.1, 31.51], [5.25, 1.36, 43.82], [5.25, 4.05, 43.34], [5.25, 1.36, 41.34], [5.25, 4.05, 40.87], [1.23, 0.02, 39.23], [3.91, 0.02, 39.23], [5.25, 1.36, 37.58], [5.25, 4.05, 37.11], [5.25, 1.36, 35.11], [5.25, 4.05, 34.64], [1.23, 0.02, 32.99], [3.91, 0.02, 32.99], [2.57, 4.05, 43.82], [2.57, 1.36, 43.34], [2.57, 4.05, 41.34], [2.57, 1.36, 40.87], [3.91, 2.7, 39.23], [1.23, 2.7, 39.23], [2.57, 4.05, 37.58], [2.57, 1.36, 37.11], [2.57, 4.05, 35.11], [2.57, 1.36, 34.64], [3.91, 2.7, 32.99], [1.23, 2.7, 32.99]], "relaxed_positions_A": [[3.95, 1.72, 6.58], [1.27, 0.97, 6.59], [2.91, 0.31, 7.64], [0.22, 2.38, 7.64], [2.53, 2.12, 8.91], [5.21, 0.56, 8.91], [4.23, 3.77, 10.23], [1.54, 4.29, 10.23], [2.64, 2.68, 10.72], [5.32, 0.0, 10.72], [1.06, 1.59, 11.18], [3.74, 1.1, 11.18], [2.68, 3.08, 12.56], [5.36, 4.98, 12.56], [2.68, 5.32, 13.57], [5.36, 2.74, 13.57], [1.34, 4.03, 14.84], [4.02, 4.03, 14.84], [1.34, 1.34, 14.88], [4.02, 1.34, 14.88], [0.0, 0.05, 16.14], [2.68, 2.63, 16.14], [5.36, 2.29, 17.16], [2.68, 0.39, 17.16], [1.34, 4.03, 18.54], [4.02, 4.03, 18.54], [5.36, 2.69, 18.98], [2.68, 0.0, 18.98], [4.02, 1.34, 19.42], [1.34, 1.34, 19.42], [5.36, 3.08, 20.8], [2.68, 4.98, 20.8], [5.36, 5.32, 21.81], [2.68, 2.74, 21.81], [4.02, 4.03, 23.08], [1.34, 4.03, 23.08], [4.02, 1.34, 23.12], [1.34, 1.34, 23.12], [2.68, 0.05, 24.39], [0.0, 2.63, 24.39], [2.68, 2.29, 25.4], [5.36, 0.39, 25.4], [4.38, 3.74, 26.94], [1.7, 4.33, 26.93], [2.74, 2.68, 27.26], [0.06, 0.01, 27.26], [1.17, 1.59, 27.81], [3.85, 1.1, 27.82], [2.91, 3.25, 29.24], [0.25, 4.81, 29.22], [2.38, 5.12, 30.17], [5.07, 2.94, 30.24], [1.2, 3.99, 31.55], [3.86, 4.13, 31.54], [5.25, 1.36, 43.78], [5.25, 4.05, 43.31], [5.25, 1.36, 41.31], [5.25, 4.05, 40.84], [1.23, 0.02, 39.19], [3.91, 0.02, 39.19], [5.25, 1.36, 37.52], [5.25, 4.05, 37.1], [5.24, 1.37, 35.01], [5.24, 4.05, 34.65], [1.16, 0.04, 33.01], [4.01, 0.13, 32.98], [2.57, 4.05, 43.78], [2.57, 1.36, 43.31], [2.57, 4.05, 41.31], [2.57, 1.36, 40.84], [3.91, 2.7, 39.19], [1.23, 2.7, 39.19], [2.57, 4.04, 37.53], [2.57, 1.36, 37.05], [2.56, 4.04, 35.06], [2.56, 1.34, 34.51], [3.91, 2.69, 33.01], [1.19, 2.61, 33.0]], "largest_force_eV_per_A": 0.059}, "notes_on_the_results": {"warnings": ["Bi₂TeO₆'s bare levels, and so the dipole, are those of its partly filled plane, and may be far from a real surface's. So may the line-up, where the crystals hardly bond."]}, "run_times": ["structure search with the learned potential PET-MAD and D3 (78 atoms): 279 s on 16 vCPUs (AMD EPYC).", "r²SCAN+rVV10 potentials and edges of a bulk crystal in our DFT code (18 atoms): 8 s on 16 vCPUs (AMD EPYC).", "HSE06 band edges of a bulk crystal in our DFT code (18 atoms): 26 s on 16 vCPUs (Intel Xeon).", "r²SCAN+rVV10 relaxation of a slab in our DFT code, 5 runs (24 to 78 atoms): 64 to 1,495 s each on 16 vCPUs (AMD EPYC, Intel Xeon).", "r²SCAN+rVV10 single point of a slab in our DFT code, 5 runs (24 to 78 atoms): 39 to 734 s each on 16 vCPUs (AMD EPYC, Intel Xeon)."]}